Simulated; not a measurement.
{"material": "amorphous As₃₃Si₁₆Ge₅Te₄₆", "family": "chalcogenide glasses", "design": {"Ge": 5, "As": 33, "Sb": 0, "Si": 16, "Ga": 0, "chalcogens": {"Te": 100}}, "nominal_atomic_percent": {"As": 33, "Si": 16, "Ge": 5, "Te": 46.0}, "method": "One small cell of this glass, which a learned potential quenched from the melt. r²SCAN-D3 in the DFT code relaxed the atoms without spin, in a cell whose volume the potential had set, and HSE06 was run on the result. A gap lies between a cell's highest filled and lowest empty levels at Γ. The gap without tail states leaves about four orbitals per hundred atoms out of each band. The formation energy is from the elements' crystals, with no correction. The quench is many orders of magnitude faster than any real melt's, and the glass has no hydrogen or pores, so a deposited film may be denser or lighter. This composition may crystallise or unmix when it is really melted. In tests r²SCAN-D3 lowered the potential's resting cells by 20 to 75 meV/atom, so the potential's structures are approximate.", "check_against_measurements": "None of these values has been checked against measurements.", "atoms_in_the_cell": {"As": 26, "Ge": 4, "Si": 12, "Te": 36}, "shows_crystalline_order": false, "formation_energy_ev_per_atom": 0.069, "r2scan_gap_ev": 0.656, "r2scan_gap_without_tail_states_ev": 1.107, "hse06_gap_ev": 0.949, "hse06_gap_without_tail_states_ev": 1.478, "relaxation": {"converged": true, "steps": 14, "energy_change_ev": -1.896, "largest_force_left_ev_per_angstrom": 0.057}, "structure_from_the_learned_potential": {"cubic_cell_side_angstrom": 13.578, "positions_angstrom": {"As": [[12.292, 4.528, 13.152], [3.937, 2.908, 13.524], [4.791, 10.127, 5.7], [12.235, 11.523, 11.901], [11.08, 13.527, 12.84], [10.686, 3.687, 5.081], [12.807, 8.187, 11.213], [1.25, 5.039, 1.329], [9.293, 12.532, 7.775], [11.603, 9.618, 8.122], [12.384, 8.494, 4.6], [7.475, 12.087, 6.076], [10.551, 8.382, 2.926], [6.361, 13.227, 2.008], [10.931, 3.078, 11.588], [11.314, 2.326, 7.032], [13.058, 0.613, 6.491], [3.163, 6.91, 3.666], [10.995, 7.783, 6.565], [2.207, 0.002, 11.673], [1.244, 7.374, 2.148], [2.779, 11.921, 8.157], [1.916, 7.503, 5.789], [10.476, 5.949, 2.451], [0.737, 12.581, 1.404], [4.433, 11.811, 10.068]], "Ge": [[4.168, 7.932, 6.721], [12.247, 11.405, 2.129], [5.252, 3.715, 1.92], [2.955, 8.528, 0.811]], "Si": [[9.343, 1.071, 6.648], [1.322, 13.348, 9.467], [4.001, 10.137, 2.281], [6.034, 0.138, 7.066], [5.75, 2.778, 11.997], [9.077, 4.175, 12.613], [12.947, 0.752, 0.532], [5.871, 13.549, 9.362], [0.911, 11.845, 12.729], [7.827, 6.471, 5.437], [13.132, 5.794, 11.318], [2.939, 5.056, 13.203]], "Te": [[4.339, 12.114, 0.776], [12.207, 9.06, 0.967], [8.27, 13.332, 10.097], [2.154, 9.704, 12.198], [9.29, 5.058, 6.964], [9.954, 12.323, 1.261], [12.484, 12.604, 9.513], [1.01, 1.953, 8.24], [7.897, 5.844, 3.016], [9.017, 13.548, 4.41], [7.212, 0.918, 13.103], [0.702, 1.364, 4.248], [8.669, 8.799, 5.91], [4.565, 2.095, 9.877], [11.581, 4.733, 9.65], [10.392, 8.562, 10.189], [2.548, 10.531, 4.321], [2.004, 5.352, 10.832], [3.637, 0.14, 6.369], [10.145, 6.38, 13.351], [8.463, 2.888, 1.124], [6.097, 9.435, 3.51], [4.178, 8.048, 9.301], [0.684, 2.072, 12.393], [6.127, 9.986, 9.211], [5.531, 5.772, 6.175], [4.728, 6.8, 0.038], [12.234, 2.133, 2.526], [5.099, 1.443, 3.356], [7.121, 4.729, 11.16], [12.219, 11.129, 4.734], [12.851, 5.218, 4.744], [0.281, 8.486, 8.805], [7.195, 2.401, 6.914], [2.89, 4.311, 3.345], [1.2, 5.168, 6.786]]}}, "structure_relaxed_by_dft": {"cubic_cell_side_angstrom": 13.578, "positions_angstrom": {"As": [[12.336, 4.225, 13.189], [3.966, 3.155, 0.061], [4.837, 10.143, 5.447], [12.07, 11.594, 11.961], [11.178, 0.104, 12.997], [10.806, 3.717, 5.41], [12.49, 8.047, 11.251], [1.276, 5.409, 1.177], [9.202, 12.265, 7.898], [11.478, 9.301, 8.026], [12.421, 8.486, 4.515], [7.213, 11.587, 6.607], [10.546, 8.643, 2.904], [6.478, 13.521, 1.706], [10.687, 3.265, 11.599], [11.062, 1.932, 7.06], [13.009, 0.512, 6.586], [3.248, 7.049, 3.683], [11.014, 7.547, 6.337], [2.145, 13.434, 11.613], [1.387, 7.682, 2.197], [2.805, 11.726, 8.237], [2.076, 7.5, 5.859], [10.575, 6.288, 2.153], [0.834, 12.567, 1.356], [4.32, 11.723, 10.232]], "Ge": [[4.397, 7.881, 6.596], [12.361, 11.532, 2.232], [5.274, 4.142, 2.011], [3.032, 8.775, 0.732]], "Si": [[9.17, 0.6, 6.469], [1.266, 13.184, 9.464], [4.093, 10.492, 2.066], [5.953, 13.507, 7.222], [5.633, 2.946, 12.018], [8.999, 4.627, 12.593], [13.145, 0.825, 0.53], [5.76, 13.465, 9.522], [0.78, 11.811, 12.649], [7.876, 6.155, 5.496], [13.01, 5.649, 11.397], [3.045, 5.301, 13.146]], "Te": [[4.29, 12.547, 0.601], [12.155, 9.291, 0.934], [8.193, 13.03, 10.202], [1.867, 9.557, 12.131], [9.272, 4.873, 7.154], [10.089, 12.664, 1.558], [12.459, 12.287, 9.473], [0.891, 1.844, 8.33], [8.075, 5.8, 2.965], [8.548, 12.673, 4.537], [7.305, 1.191, 13.001], [0.687, 1.235, 4.36], [8.6, 8.54, 5.871], [4.525, 2.085, 9.926], [11.744, 4.538, 9.552], [10.136, 8.253, 10.032], [2.542, 10.496, 4.09], [1.952, 5.507, 10.845], [3.616, 13.506, 6.408], [9.502, 6.976, 13.408], [8.341, 3.288, 1.12], [6.224, 9.768, 3.218], [4.498, 7.998, 9.183], [0.61, 2.164, 12.247], [6.3, 10.038, 9.519], [5.484, 5.535, 5.94], [4.812, 7.082, 13.47], [12.626, 2.376, 2.475], [5.817, 1.798, 3.338], [7.02, 4.808, 11.019], [12.409, 11.115, 4.819], [13.138, 4.957, 5.088], [0.124, 8.194, 8.912], [7.189, 2.101, 6.956], [2.714, 4.497, 3.22], [1.736, 5.072, 6.82]]}}, "run_times": ["a learned potential's quench at 0.5 K/ps in LAMMPS, 4 melts to a run, 4 runs (400 atoms): 4,919 to 5,106 s each on 4 vCPUs (AMD EPYC).", "a learned potential's quench of 6 small cells in LAMMPS (80 atoms): 270 s on 4 vCPUs (Intel Xeon).", "r²SCAN-D3 relaxation, 6 runs (78 to 80 atoms): 115 to 344 s each on 16 vCPUs (AMD EPYC, Intel Xeon).", "r²SCAN-D3 single point, 6 runs (78 to 80 atoms): 9 to 27 s each on 16 vCPUs (AMD EPYC, Intel Xeon).", "HSE06 single point, 6 runs (78 to 80 atoms): 26 to 107 s each on 16 vCPUs (AMD EPYC, Intel Xeon)."]}